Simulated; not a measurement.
{"material": "amorphous Al₃₆Si₃₆Ta₂₈ oxide", "family": "silicate, aluminate and oxynitride glasses", "design": {"Al": 36, "Mg": 0, "Sr": 0, "La": 0, "Y": 0, "Sc": 0, "Ta": 28, "Ti": 0, "nitrogen": 0}, "nominal_atomic_percent": {"Al": 12.16, "Si": 12.16, "Ta": 9.46, "O": 66.22}, "method": "One small cell of this glass, which a learned potential quenched from the melt. r²SCAN in the DFT code relaxed the atoms without spin, in a cell whose volume the potential had set, and HSE06 was run on the result. A gap lies between a cell's highest filled and lowest empty levels at Γ, so tail and defect states count. The formation energy is from the elements' crystals and O₂ and N₂ molecules, with no correction. The quench is many orders of magnitude faster than any real melt's, and the glass has no hydrogen or pores, so a deposited film may be denser or lighter. This composition may crystallise or unmix when it is really melted.", "check_against_measurements": "None of these values has been checked against measurements.", "atoms_in_the_cell": {"Al": 10, "O": 55, "Si": 10, "Ta": 8}, "shows_crystalline_order": false, "formation_energy_ev_per_atom": -2.972, "r2scan_gap_ev": 4.366, "hse06_gap_ev": 5.515, "relaxation": {"converged": true, "steps": 8, "energy_change_ev": -0.269, "largest_force_left_ev_per_angstrom": 0.038}, "structure_from_the_learned_potential": {"cubic_cell_side_angstrom": 10.683, "positions_angstrom": {"Al": [[8.723, 5.256, 8.888], [4.939, 0.685, 4.069], [4.871, 2.042, 7.047], [7.847, 0.296, 10.575], [9.373, 5.397, 5.761], [3.754, 6.845, 1.304], [0.16, 3.55, 9.449], [6.318, 9.041, 8.904], [2.552, 2.172, 6.007], [0.297, 10.388, 3.083]], "O": [[4.674, 5.765, 6.962], [7.819, 8.723, 4.421], [9.049, 7.01, 9.149], [1.55, 10.493, 9.235], [7.712, 1.285, 1.317], [1.628, 3.276, 5.089], [7.062, 4.9, 9.505], [9.006, 9.661, 10.353], [5.399, 2.432, 10.409], [0.74, 8.393, 10.635], [1.349, 10.408, 1.675], [8.155, 6.176, 4.893], [3.543, 3.28, 7.124], [0.196, 6.109, 6.097], [4.657, 0.954, 8.333], [8.634, 1.212, 6.518], [6.738, 7.933, 10.193], [4.181, 1.451, 5.508], [7.582, 9.678, 7.836], [7.375, 2.884, 4.278], [3.318, 7.261, 2.968], [1.663, 0.907, 6.785], [6.699, 0.303, 3.74], [9.549, 3.82, 2.392], [5.377, 6.188, 0.82], [0.338, 5.577, 1.113], [0.366, 1.361, 3.65], [10.616, 5.041, 8.477], [8.483, 4.572, 7.146], [6.143, 10.494, 10.08], [1.626, 3.801, 2.503], [3.382, 7.875, 5.938], [1.442, 3.526, 10.565], [2.99, 5.387, 0.903], [7.259, 9.128, 1.85], [2.27, 5.547, 7.74], [8.471, 6.114, 1.23], [4.011, 9.927, 3.853], [9.362, 4.159, 10.351], [5.0, 1.922, 2.827], [6.364, 2.849, 6.871], [9.663, 3.765, 5.093], [8.262, 1.209, 9.128], [0.714, 7.693, 8.053], [6.519, 3.944, 1.568], [1.173, 9.194, 4.078], [5.923, 7.469, 5.579], [10.131, 10.297, 7.937], [3.442, 8.35, 0.482], [0.182, 2.09, 8.558], [3.669, 0.403, 0.082], [9.284, 10.274, 2.993], [6.412, 6.948, 3.061], [4.236, 4.627, 9.264], [5.09, 8.278, 7.955]], "Si": [[1.653, 4.57, 1.071], [4.776, 7.372, 6.683], [3.678, 4.805, 7.772], [0.799, 6.147, 7.58], [7.086, 7.286, 4.505], [9.55, 4.88, 1.164], [4.919, 0.946, 9.912], [0.787, 0.683, 8.1], [7.786, 9.832, 3.249], [8.56, 0.267, 7.87]], "Ta": [[8.019, 2.924, 6.06], [2.89, 8.525, 4.229], [2.236, 9.759, 0.211], [6.773, 2.356, 2.524], [0.334, 3.156, 3.727], [10.127, 8.522, 9.332], [7.003, 7.307, 1.226], [5.662, 4.383, 10.513]]}}, "structure_relaxed_by_dft": {"cubic_cell_side_angstrom": 10.683, "positions_angstrom": {"Al": [[8.749, 5.276, 8.958], [4.969, 0.626, 4.055], [4.894, 2.071, 7.027], [7.843, 0.366, 10.527], [9.348, 5.412, 5.824], [3.743, 6.789, 1.386], [0.228, 3.577, 9.431], [6.325, 9.062, 8.889], [2.557, 2.172, 6.001], [0.306, 10.366, 3.129]], "O": [[4.703, 5.786, 6.897], [7.863, 8.649, 4.408], [9.092, 7.038, 9.162], [1.36, 10.38, 9.242], [7.686, 1.325, 1.296], [1.642, 3.289, 5.092], [7.043, 4.916, 9.629], [8.99, 9.738, 10.263], [5.325, 2.456, 10.417], [0.662, 8.376, 0.038], [1.398, 10.39, 1.731], [8.018, 6.115, 5.041], [3.557, 3.293, 7.096], [0.162, 6.163, 6.093], [4.667, 0.982, 8.299], [8.555, 1.272, 6.469], [6.795, 7.963, 10.171], [4.209, 1.446, 5.492], [7.511, 9.739, 7.767], [7.341, 2.856, 4.276], [3.265, 7.199, 3.038], [1.698, 0.906, 6.815], [6.719, 0.256, 3.738], [9.62, 3.897, 2.417], [5.383, 6.262, 0.8], [0.513, 5.529, 1.134], [0.293, 1.354, 3.71], [10.649, 5.067, 8.469], [8.487, 4.572, 7.224], [6.131, 10.532, 10.062], [1.634, 3.589, 2.449], [3.304, 7.889, 6.012], [1.57, 3.519, 10.48], [3.182, 5.19, 1.026], [7.27, 9.078, 1.861], [2.278, 5.542, 7.656], [8.61, 6.189, 1.24], [4.013, 9.882, 3.866], [9.438, 4.202, 10.38], [4.99, 1.848, 2.787], [6.349, 2.938, 6.872], [9.651, 3.792, 5.112], [8.202, 1.285, 9.061], [0.764, 7.701, 8.087], [6.45, 3.945, 1.603], [1.178, 9.19, 4.135], [5.799, 7.585, 5.462], [10.067, 10.354, 7.821], [3.317, 8.267, 0.545], [0.191, 2.101, 8.56], [3.613, 0.327, 10.651], [9.296, 10.229, 2.967], [6.483, 6.876, 3.026], [4.267, 4.664, 9.201], [5.095, 8.274, 7.952]], "Si": [[1.767, 4.451, 1.078], [4.75, 7.404, 6.662], [3.691, 4.831, 7.709], [0.809, 6.183, 7.564], [7.046, 7.255, 4.497], [9.672, 4.942, 1.184], [4.892, 0.964, 9.888], [0.746, 0.673, 8.086], [7.803, 9.78, 3.261], [8.509, 0.309, 7.826]], "Ta": [[7.989, 2.986, 6.046], [2.885, 8.502, 4.279], [2.186, 9.718, 0.226], [6.739, 2.359, 2.516], [0.339, 3.148, 3.749], [10.175, 8.568, 9.327], [7.062, 7.298, 1.195], [5.574, 4.423, 10.56]]}}, "run_times": ["a learned potential's quench at 7 K/ps in LAMMPS, 4 melts to a run, 4 runs (397 to 400 atoms): 4,213 to 4,289 s each on 4 vCPUs (AMD EPYC).", "a learned potential's quench of 6 small cells in LAMMPS (83 atoms): 212 s on 4 vCPUs (AMD EPYC).", "r²SCAN relaxation, 6 runs (83 atoms): 46 to 115 s each on 16 vCPUs (AMD EPYC, Intel Xeon).", "r²SCAN single point, 6 runs (83 atoms): 7 to 28 s each on 16 vCPUs (AMD EPYC, Intel Xeon).", "HSE06 single point, 6 runs (83 atoms): 36 to 131 s each on 16 vCPUs (AMD EPYC, Intel Xeon)."]}